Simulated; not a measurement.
{"formula": "RbHg2F8", "space_group": "P-1", "property": "magnetic ground state among collinear orders", "method": {"name": "r²SCAN", "program": "dft", "known_error": "On oxides and halides that come out as metals without a U in our tests, it told rightly whether a magnet has a net moment or is an antiferromagnet in 25 of 44, and gave moments to 32 of 38 that have no magnetic order. Its competing phases and elements may have used any of our builds. Put on one zero, their energies agreed within 0.13 meV per atom in nine of ten, but about one magnetic run in fifty ended in another state."}, "notes": ["The moments are spins alone, and a site's is that within a sphere whose radius is about 0.4 of its atom's shortest bond.", "A label such as F1 counts that element's sites, in the structure's order.", "The values with spin–orbit coupling rest on a further run, with no atom moved and the spins started along c. All the others leave it out.", "Without a U, r²SCAN can turn an insulating oxide or halide with moments into a metal.", "r²SCAN can give a metal moments that are too large, or that the real one lacks, and can choose the wrong order."], "caution": "Some of these results are doubtful; see the notes after them.", "structure": {"cell": {"a": 4.486, "b": 6.557, "c": 6.754, "alpha": 61.72, "beta": 86.75, "gamma": 85.52}, "sites": [["Rb", "1a", 0, 0, 0], ["Hg", "2i", 0.425, 0.3363, 0.3121], ["F", "2i", 0.0647, 0.2694, 0.508], ["F", "2i", 0.2215, 0.5997, 0.8959], ["F", "2i", 0.4028, 0.0417, 0.2959], ["F", "2i", 0.4435, 0.6528, 0.2804]], "relaxed_in": "r²SCAN", "starting_structure": "a guess, made by putting other elements into another crystal's structure, and relaxing or resizing it with learned potentials"}, "values": {"magnetic_order": "antiferromagnetic", "kind_of_order_is_decided_in_this_method": false, "net_moment_μB_per_formula_unit": 0.0, "site_moments_μB": {"Hg": [0.16, -0.16], "F1": [0.09, -0.09], "F2": [0.06, -0.06], "F3": [0.07, -0.07], "F4": [0.08, -0.08]}, "with_spin_orbit": {"sizes_of_spin_moments_μB": {"Hg": 0.16}}, "without_it_on_the_same_k_points": {"sizes_of_spin_moments_μB": {"Hg": 0.16}}, "list_of_orders": [{"order": "the ground state's order (spins opposed in none of the Hg–Hg pairs at 3.76 Å, all at 3.94 Å and none at 4.47 Å)", "energy_meV_per_magnetic_atom": -1.0}, {"order": "spins opposed in all of the Hg–Hg pairs at 3.76 Å, none at 3.94 Å and all at 4.47 Å", "energy_meV_per_magnetic_atom": -0.8}, {"order": "parallel spins", "energy_meV_per_magnetic_atom": 0}, {"order": "spins opposed in all of the Hg–Hg pairs at 3.76 Å, none at 3.94 Å and none at 4.47 Å", "energy_meV_per_magnetic_atom": 0.5}]}, "ground_state": {"method": "r²SCAN", "program": "dft", "energy_above_hull_meV_per_atom": 0}, "notes_on_the_results": {"notes": ["By their coarse meshes of k-points, the list's energies can be several meV off.", "The crystal's relaxation began in space group P1 with 11 atoms in the primitive cell, and ended within 0.03 Å of the higher symmetry of space group P-1.", "Learned potentials relaxed some other structures of this formula and put them higher, and DFT didn't calculate them, so one may still be lower.", "The magnetic order is undecided, since the lowest states are too close to rank with confidence. One of them has a net moment of 1.0 μB per formula unit, and the values are for another. Spins are parallel out to 3.76 Å, and opposed in all of the Hg–Hg pairs at 3.93 Å and in all at 4.13 Å. The spins form (001) layers 2.2 to 3.7 Å apart, two up and two down.", "This is the lowest state found from 17 collinear starts. The list's distances and energies, per Hg, are from rougher runs with fewer k-points, on the structure relaxed from parallel spins. With the two compared states relaxed and with the full k-points, this state lies 2.5 meV per Hg below parallel spins. The list leaves out further states, from +0.6 up.", "The ground state's Fermi level lies about 0.3 eV above a gap of about 1.2 eV, with 2 electrons between them for every 22 atoms."]}}